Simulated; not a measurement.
{"film": "amorphous In–Ga–Zn oxide (In:Ga:Zn = 3:1:2)", "defect": "an added N₂ molecule", "series": "N₂ molecules in amorphous In–Ga–Zn oxide (In:Ga:Zn = 3:1:2), from site to site", "method": "Plane-wave PAW DFT in our DFT code, at the one k-point (¼, ¼, ¼) and at the film's own fixed lattice. r²SCAN found the structures, with the middle of a smooth cutoff at 330 eV in the searches and then at 540 eV. HSE06, DD-PBE0 and HISS are single points at those structures, at 510 eV. DD-PBE0 has 1/ε∞ = 0.26 of exact exchange, by the film's calculated ε∞, and HISS is a double range-separated hybrid. An even number of electrons was relaxed without spin, and then tested for a lower magnetic state in r²SCAN, but not in the hybrids. \"HSE06, relaxed\" is no single point, but has each structure converged again in HSE06. At each charge DFT relaxed starting structures about the site. Where a first round of those gave a form of the wanted sort, with an even number of electrons, a learned potential proposed more. The lowest form of that sort was taken, which needn't be the lowest in the cell. Where hops were searched, it then settled, step by step, into any lower minimum that it reaches with its charge kept, either over less than 0.2 eV or, if that minimum is no hop away, by a way no higher than its lowest hop. The film wasn't annealed about it. Only whole, neutral N₂ was searched. The first starts lay within about 3.5 Å of the chosen O, and were followed wherever they relaxed to. No dispersion correction was added, which would lower a molecule's energy in the film. Its turning and rattling are treated as harmonic vibrations, which is crude in a wide void. A hop moves the defect by over 1.5 Å, or changes which anions are bonded to each other. It keeps its charge all the way, and in r²SCAN has a barrier back of at least 0.15 eV. Ways on which the charge leaves for a band weren't aimed at, and don't count. A hop may only cross the void that it's in, and leaving that can take several times as much, so the lowest doesn't show how mobile it is. It starts beside its cell's widest void, so the barriers to leaving that are probably higher than those between narrower places. A hop's barrier is r²SCAN's highest saddle over the start, with no zero-point energy or correction for images. Where it has several, those within 0.1 eV of that one were tested too, and some lower ones, as where its prefactor is large. Its rate adds the waiting time over any of them that lengthens the wait by a quarter or more in some method. An untested one may still be the slowest. A rate is along that one way, and counts no time in any minimum but the start. A hop's end may fall further. A single hop may be undone, so these aren't the activation energies of diffusion. Climbing-image nudged elastic bands (NEBs) ran towards the likeliest neighbouring minima. A saddle was sought at each hump, and any that converged was relaxed down both sides, until saddles, or NEBs with no hump, joined the two ends, or a few rounds had run. The lowest hops found are given, with each sort of end in turn. Rates are from harmonic transition-state theory with quantum modes and no thermal expansion, times Skodje and Truhlar's tunnelling factor for a parabolic barrier. A prefactor is one saddle's rate divided by exp(−barrier/kT), so it includes the zero-point energy, which the barrier leaves out. Every method's rate has r²SCAN's prefactor, in which any other mode within 15 cm⁻¹ of zero counts as 15. The modes are the whole cell's, at the lower cutoff. Structures and charges are r²SCAN's. A way that was still unjoined after a few rounds of NEBs was dropped, unless those put it under every joined hop, in which case more were run. In, Ga and Zn count as bonded to O, F or N within 2.65, 2.35 and 2.5 Å, and to Cl within 0.35 more. Two anions are bonded within 2.1 Å, or 2.3 with Cl. A metal's count of O leaves out an added O₂. Its bond to O is broken or made if it passes that length by 0.15 Å on both sides.", "film's_making": "The film is modelled by 7 cubic, periodic and stoichiometric cells of 168 atoms, with no surface and no hydrogen of their own. A learned potential cooled each from a melt, at 10 K/ps from 1,900 to 700 K, at no pressure. 1 more of this film's cells was dropped for beginning to crystallise. r²SCAN relaxed the cells to zero pressure, though a cube keeps a shear stress of about 1 GPa, and aged them: it put a vacancy (neutral, and +2) or a proton at each O, or a hydride beside each metal atom, relaxed, undid that and relaxed again, and kept any form that was over 0.04 eV lower with no O–O or metal–metal bond. A wider search can still find lower ones. A sputtered or ALD film isn't made so, and its structure may differ.", "known_errors": "At 14 sites of seven such defects in two compositions, r²SCAN's search was repeated with about twice the starts and paths. Two, of F and Cl in an O's place, found lower starts and hadn't ended. Of the others' 14 lowest barriers, eight stayed within 0.05 eV, and six fell, by 3 to 23%, so a lower hop is often missed. Converged again in cells four times as large, in r²SCAN at the lower cutoff, 13 barriers moved by 0.06 eV (root mean square; 4% of their mean), and one of them by about 20%. Another, which moves 26 atoms, didn't converge there. At the same structures, 94 r²SCAN barriers, none of them O₂'s, differed in VASP by 0.05 eV (root mean square; 4% of their mean), and the oxide ion's by 9%. Against the RPA at the same structures, 131 barriers of F, Cl, N₂ and the oxide ion differed by 8% in r²SCAN, 4% in HSE06, 5% in DD-PBE0 and 14% in HISS (root mean squares, over their mean of 1.3 eV). These defects' prefactors weren't tested, and nor was the harmonic approximation.", "lab_check": "We know of no measured barrier or rate that is surely this defect's, so these values are unchecked.", "cell": {"atoms": "In36 Ga12 Zn24 O96", "side_Å": 13.01, "film's_density_g/cm³": 6.19}, "site": "cell 5, site 86, an O that was chosen beside its cell's widest void", "charges": [{"charge": "0", "start": {"it_is": "an N₂ molecule", "bonds": ["N–N at 1.099 Å"], "its_anions": [{"atom": "N", "its_metals_(and_how_many_O_each_has)": "none", "Bader_charge_e": -0.08}, {"atom": "N", "its_metals_(and_how_many_O_each_has)": "In at 2.47 Å (5 O)", "Bader_charge_e": -0.11}]}, "search": "12 relaxations at neighbouring places, 19 NEBs and 12 saddles, some of which may be the same", "hops": [{"hop": "N₂ moves to another place", "its_move_Å": 2.26, "saddles_on_the_way": 2, "at_the_highest": "a rearrangement on the way", "film's_change": {"furthest_move": "N by 2.47 Å", "move_over_0.5_Å": "2 N, 5 O and 2 In", "bonds_broken": "2 In–O and 2 Zn–O", "bonds_made": "5 In–O, 2 Ga–O and 2 Zn–O"}, "saddle": {"its_unstable_mode_moves_most": "O", "bonds": ["N–N at 1.098 Å"], "its_anions": [{"atom": "N", "its_metals_(and_how_many_O_each_has)": "none", "Bader_charge_e": -0.09}, {"atom": "N", "its_metals_(and_how_many_O_each_has)": "In at 2.63 Å (4 O)", "Bader_charge_e": -0.06}], "moving_O's_metals": "Zn at 1.85 Å (4 O), In at 2.02 Å (5 O)", "atoms_within_3.5_Å_of_the_moving_O_xyz": "O 0.00 0.00 0.00; Zn -0.02 1.73 -0.66; In 0.11 -0.36 1.98; N -0.36 -2.41 0.01; Ga 1.51 0.00 -2.63; N -0.50 -2.86 1.00; O -1.31 1.17 2.53; O 1.80 1.68 -1.85; O -0.24 -0.47 -3.09; In -1.90 -1.57 -1.95; O 1.86 -1.86 1.78; O 1.90 -1.65 -1.96; O 0.26 3.10 0.75; In 2.60 -2.16 -0.14; O -0.72 2.56 -2.23", "imaginary_wavenumber_cm⁻¹": 85}, "end": {"it_is": "an N₂ molecule", "bonds": ["N–N at 1.097 Å"], "its_anions": [{"atom": "N", "its_metals_(and_how_many_O_each_has)": "none", "Bader_charge_e": -0.01}, {"atom": "N", "its_metals_(and_how_many_O_each_has)": "In at 2.61 Å (5 O)", "Bader_charge_e": -0.08}]}, "end_over_the_start_eV": {"r²SCAN": -0.45, "HSE06": -0.49, "DD-PBE0": -0.49, "HISS": -0.48, "HSE06, relaxed": -0.49}, "barrier_eV": {"r²SCAN": 0.57, "HSE06": 0.6, "DD-PBE0": 0.6, "HISS": 0.66, "HSE06, relaxed": 0.58}, "barrier's_range_across_methods": {"eV": 0.08, "percent_of_their_mean": 14}, "zero-point_change_eV": -0.04, "other_saddles_that_slow_it": [{"over_r²SCAN's_highest_eV": {"r²SCAN": -0.19, "HSE06": -0.35, "DD-PBE0": -0.36, "HISS": -0.54}, "imaginary_wavenumber_cm⁻¹": 66, "zero-point_change_eV": 0.02, "prefactor_THz": {"100 °C": 9.1, "250 °C": 12.0, "400 °C": 13.0}}], "rates": {"100 °C": {"prefactor_THz": 230.0, "log10_of_the_rate_per_second": {"r²SCAN": 6.6, "HSE06": 6.3, "DD-PBE0": 6.2, "HISS": 5.5, "HSE06, relaxed": 6.5}, "range_in_decades": 1.1}, "250 °C": {"prefactor_THz": 220.0, "log10_of_the_rate_per_second": {"r²SCAN": 8.7, "HSE06": 8.6, "DD-PBE0": 8.5, "HISS": 8.0, "HSE06, relaxed": 8.7}, "range_in_decades": 0.7}, "400 °C": {"prefactor_THz": 220.0, "log10_of_the_rate_per_second": {"r²SCAN": 9.8, "HSE06": 9.9, "DD-PBE0": 9.8, "HISS": 9.4, "HSE06, relaxed": 10.0}, "range_in_decades": 0.6}}, "notes": ["Its rates count the other saddle given too, while the barrier and the prefactor beside them are those of r²SCAN's highest alone. A height over it is from single points at both saddles, as the search left them, with spin tested only at a narrow gap. Relaxed HSE06 takes HSE06's."]}], "barriers_of_the_other_hops_that_were_found,_in_r²SCAN_at_the_lower_cutoff_eV": [2.0, 2.16], "notes": ["r²SCAN's search also met a minimum 0.45 eV under the start, with the defect 2.2 Å away and 10 of the atoms moved by over 0.5 Å."]}], "note_on_the_runs": "A run of rough relaxations has up to four, with the time of all and the steps of the longest.", "run_times": ["rough r²SCAN relaxations of a search, in our DFT code, 3 runs (170 atoms): 1,443 to 1,635 s each on 4 vCPUs (Intel Xeon).", "rough r²SCAN bands, with their saddles and descents, in our DFT code, 19 runs (170 atoms): 229 to 6,252 s each on 4 vCPUs (AMD EPYC, AMD EPYC 9755, Intel Xeon).", "r²SCAN saddle search and single point, in our DFT code (170 atoms): 353 s on 8 vCPUs (AMD EPYC 9755).", "single points in HSE06, DD-PBE0, HISS, with the search for lower states, in our DFT code, 2 runs (170 atoms): 52 to 58 s each on one H100.", "HSE06 saddle search and single point, in our DFT code (170 atoms): 34 s on one H100.", "r²SCAN relaxation and single point, in our DFT code (170 atoms): 232 s on 8 vCPUs (AMD EPYC 9755).", "HSE06 relaxation and single point, in our DFT code (170 atoms): 27 s on one H100.", "the whole cell's rough r²SCAN force constants, by finite differences, in our DFT code, 3 runs (170 atoms): 208 to 241 s each on one H100.", "single points in r²SCAN, HSE06, DD-PBE0, HISS, with the search for lower states, in our DFT code, 2 runs (170 atoms): 45 to 50 s each on one H100."]}